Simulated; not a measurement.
{"formula": "La5Cu2Ga3Al15", "space_group": "I4mm", "property": "plasma frequency and Fermi velocity", "method": {"name": "r²SCAN", "program": "The DFT code and BoltzTraP2 26.3.1", "known_error": "In our tests on 28 metals, its plasma frequencies missed the measured ones by 13% in the median and were mostly too high, most of all in the magnets Fe and FeSn, at 1.7 and 2.6 times the measured."}, "notes": ["BoltzTraP2 interpolated the bands from 2040 irreducible k-points. The sums over the Fermi surface are at 300 K, without spin–orbit coupling. The plasma frequency is Drude's, unscreened. All electrons are taken to have one mean free path λ, which isn't calculated. Correlations that make electrons heavier are left out."], "structure": {"cell": {"a": 4.294, "c": 54.851}, "sites": [["La", "2a", 0, 0, 0], ["La", "2a", 0, 0, 0.196], ["La", "2a", 0, 0, 0.3972], ["La", "2a", 0, 0, 0.5995], ["La", "2a", 0, 0, 0.7951], ["Cu", "2a", 0, 0, 0.0736], ["Cu", "2a", 0, 0, 0.6711], ["Ga", "2a", 0, 0, 0.2724], ["Ga", "2a", 0, 0, 0.4763], ["Ga", "2a", 0, 0, 0.8744], ["Al", "2a", 0, 0, 0.1179], ["Al", "2a", 0, 0, 0.3187], ["Al", "2a", 0, 0, 0.522], ["Al", "2a", 0, 0, 0.7154], ["Al", "2a", 0, 0, 0.9208], ["Al", "4b", 0, 0.5, 0.0509], ["Al", "4b", 0, 0.5, 0.1482], ["Al", "4b", 0, 0.5, 0.2448], ["Al", "4b", 0, 0.5, 0.3467], ["Al", "4b", 0, 0.5, 0.4489]], "relaxed_in": "r²SCAN", "starting_structure": "a guess, made by putting other elements into another crystal's structure, and relaxing or resizing it with learned potentials"}, "values": {"plasma_frequency_eV": 2.51, "rms_fermi_velocity_1e5_m_per_s": 3.15, "resistivity_times_mean_free_path_1e-16_ohm_m2": 27.6, "lowest_plasma_frequency_eV": 2.29, "highest_plasma_frequency_eV": 2.61, "resistivity_times_mean_free_path_along_best_axis_1e-16_ohm_m2": 25.3, "resistivity_times_mean_free_path_along_worst_axis_1e-16_ohm_m2": 34.0}, "ground_state": {"method": "r²SCAN", "program": "dft", "energy_above_hull_meV_per_atom": 7, "magnetic_order": "none"}, "notes_on_the_results": {"notes": ["The plasma frequency is 2.61 eV in the ab plane and 2.29 along c, with a root mean square of 2.51. On their own k-mesh, these sums have 0.49 states per eV and atom at the Fermi level.", "The resistivity times λ is 25.3 × 10⁻¹⁶ Ω m² in the ab plane and 34.0 along c, with a harmonic mean of 27.6."]}, "run_times": {"this_property": ["r²SCAN single point with band energies, 13 runs (25 atoms, 81 k-points): from 18 s (bands at 28 k-points) to 3.3 min (bands at 794 k-points) on 16 vCPUs (AMD EPYC), summing to 25 min.", "BoltzTraP2, band interpolation and Boltzmann transport, 6 runs (25 atoms, 11 bands): from 3 s (28 irreducible k-points) to 44 s (2,040 irreducible k-points) on 4 vCPUs (AMD EPYC), summing to 69 s.", "Together these used 6.8 vCPU-hours."]}}